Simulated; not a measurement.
{"material": "I-42d AgInSe₂(101) on Fd-3m Si(110)", "family": "junctions of semiconductors and insulators", "design": {"substrate": "Si", "film": "AgInSe2", "fit": 1}, "method": "One abrupt interface between two stoichiometric slabs in vacuum, at 0 K, with the film strained to the substrate. Indices are on the axes of each space group's standard setting. Each crystal was relaxed beforehand in r²SCAN+rVV10 in VASP. The learned potential PET-MAD ranked its faces and endings, and with D3 chose the arrangement, and but for magnetic metals and some other magnets set the film's thinning and inner displacements and each slab's far face, which DFT holds as they are. r²SCAN+rVV10 in our DFT code (PAW, 480 eV, dipole correction) relaxed up to 6 Å on each side of the interface, and the same atoms of each slab alone, for up to three pairs of endings. The values are those of the pair with the highest work of separation less the cost of its two cuts, which is the potential's less what the bare slabs gain in DFT. Band edges are those of the unstrained bulk crystals in HSE06, plus any spin–orbit shift from r²SCAN in VASP, lined up by the atoms' potentials in each slab's middle, and followed to the interface along any field there.", "check_against_measurements": {"summary": "The valence offsets were compared with published measurements on 103 pairs, whatever face was measured, and the conduction offsets on 40, many of them derived from measured gaps. They were 0.91 and 0.93 eV off (root mean square). Half of the valence offsets were within 0.38 eV, but 19 missed by over 1 eV, and the worst by 3.9 eV. Sorted afterwards, those with a face that is said to be made neutral by a partly filled plane, or with a warning of a field, did no better than predicting no change, and those with a gap of over 6 eV were about 1.2 eV off. The work and the dipole are unchecked. About a fifth of the library was added after this comparison: most of its magnets, ordered alloys and semimetals, every crystal of over 24 atoms, and those with Pr, Nd or a noble gas.", "properties": {"valence offset": {"bar": "missed, with a mean error in a change of 0.92 eV, against a bar of 0.35 and 1.76 for predicting no change", "least_change_taken_as_resolved": "0.95 eV"}, "conduction offset": {"bar": "missed, with a mean error in a change of 0.70 eV, against a bar of 0.35 and 1.42 for predicting no change", "least_change_taken_as_resolved": "0.95 eV"}}}, "known_limit": "Our DFT code often warns that a k-mesh, which is shifted off Γ, lacks the crystal's symmetry. For 107 bulk crystals with that warning, the HSE06 gaps were within 0.1 eV of VASP's. Its effect on the slabs is untested.", "warnings": ["Nothing tests how far the two crystals would react in time, or whether this interface could be grown. Other faces, endings or oxygen contents can give very different values."], "caution": "Some of these results are doubtful; see the notes after them.", "substrate": {"formula": "Si", "space_group": "Fd-3m", "lattice_lengths_A": [5.431, 5.431, 5.431], "face": "(110)", "cells_in_the_ending": 1, "outer_planes_before_relaxing": "Si₂, Si₂ at 1.9 Å", "hse06_gap_eV": 1.12, "r2scan_rvv10_gap_without_spin_orbit_coupling_eV": 0.72, "spin_orbit_coupling_included": false, "bare_ionisation_energy_eV": 5.51, "bare_electron_affinity_eV": 4.39}, "film": {"formula": "AgInSe2", "space_group": "I-42d", "lattice_lengths_A": [6.128, 6.128, 11.779], "face": "(101)", "cells_in_the_ending": 1, "outer_planes_before_relaxing": "Se, In at 0.7 Å, Se at 1.3 Å, In at 2.0 Å", "on_the_relaxed_bare_face": "each element's outermost atom lies at a depth of 0.0 Å for Se, 1.3 Å for In and 3.1 Å for Ag", "note": "The lattice lengths are the unstrained crystal's, and the bare levels the strained film's.", "hse06_gap_eV": 0.88, "r2scan_rvv10_gap_without_spin_orbit_coupling_eV": 0.36, "spin_orbit_coupling_included": true, "bare_ionisation_energy_eV": 5.98, "bare_electron_affinity_eV": 5.1}, "fit": "3 cells of AgInSe₂(101) on 6 of Si(110), with [13-1] along [1-1-4], in 125.1 Å² and 276 atoms; the film is strained by +2.3% and +0.2% in the plane and −1.7% along its normal", "values": {"valence_offset_eV": -0.33, "conduction_offset_eV": -0.56, "work_of_separation_J_per_m2": 1.69, "shortest_distance_across_A": 2.29, "interface_dipole_eV": 0.15, "alignment": "staggered (type II), with the lower conduction edge in AgInSe₂ and the higher valence edge in Si"}, "standard_errors": {}, "definitions": {"valence_offset_eV": "The film's valence edge less the substrate's.", "conduction_offset_eV": "The film's conduction edge less the substrate's.", "work_of_separation_J_per_m2": "The energy to part the interface into two relaxed slabs, with the film still strained.", "shortest_distance_across_A": "The shortest distance between an atom of the substrate and one of the film.", "interface_dipole_eV": "How far joining raises the film's levels against the substrate's, from where a common vacuum level puts them."}, "search": ["the learned potential PET-MAD, with D3's dispersion, relaxed 32 placings of 2 pairs of endings, and has a work of separation of 1.63 J/m² for this one", "Si ends, before relaxing and in one cell of its face, in Si₂, Si₂ at 1.9 Å", "AgInSe₂ ends, before relaxing and in one cell of its face, in Se, In at 0.7 Å, Se at 1.3 Å, In at 2.0 Å", "the far face of Si, away from the interface, is capped with hydrogen, which the count of atoms includes"], "other_endings": ["in the same DFT with AgInSe₂ ending in Ag, Se at 0.7 Å, Ag at 1.4 Å, Se at 2.1 Å, which ranks 0.43 J/m² behind: valence offset −0.52 eV, conduction offset −0.75 eV, dipole −0.16 eV and work of separation 1.26 J/m², with a bare ionisation energy of 5.86 eV for AgInSe₂ and Se–Si nearest across (its joined cell's furthest atom, of Ag, moved 1.73 Å; less sure, for charge in r²SCAN's own bands, states deep in a bare slab's gap, a rearranged joined cell, a rearranged bare slab and the start of a reaction or of mixing)"], "bonding": "shortest distance across 2.29 Å (Se–Si, the film's atom first); contacts within 1.17 times their covalent radii and 0.7 Å of both atoms' shortest: Se–Si 4.8 per nm² at 2.29–2.40 Å, In–Si 4.8 per nm² at 2.54–2.65 Å", "structure": {"cell_A": [[3.84, 10.862, 0.0], [-11.521, 0.0, 0.0], [0.0, 0.0, 64.0]], "symbols": "Si Si Si Si Si Si Si Si Si Si Si Si Si Si Si Si Si Si Si Si Si Si Si Si H H Si Si Si Si Si Si Si Si Si Si Si Si Si Si Si Si Si Si Si Si Si Si Si Si H H Si Si Si Si Si Si Si Si Si Si Si Si Si Si Si Si Si Si Si Si Si Si Si Si H H Si Si Si Si Si Si Si Si Si Si Si Si Si Si Si Si Si Si Si Si Si Si Si Si H H Si Si Si Si Si Si Si Si Si Si Si Si Si Si Si Si Si Si Si Si Si Si Si Si H H Si Si Si Si Si Si Si Si Si Si Si Si Si Si Si Si Si Si Si Si Si Si Si Si H H Ag Se Ag Se In Se In Se Ag Se Ag Se In Se In Se Ag Se Ag Se In Se In Se Ag Se Ag Se In Se In Se Ag Se Ag Se In Se In Se Ag Se Ag Se In Se In Se Ag Se Ag Se In Se In Se Ag Se Ag Se In Se In Se Ag Se Ag Se In Se In Se Ag Se Ag Se In Se In Se Ag Se Ag Se In Se In Se Ag Se Ag Se In Se In Se Ag Se Ag Se In Se In Se Ag Se Ag Se In Se In Se Ag Se Ag Se In Se In Se", "substrate_atoms": 156, "positions_from_the_learned_potential_A": [[-7.67, 1.35, 8.65], [-5.75, 0.02, 8.65], [-5.75, 4.08, 10.55], [-7.67, 2.72, 10.55], [-7.68, 1.36, 12.47], [-5.76, 0.0, 12.47], [-5.76, 4.07, 14.38], [-7.68, 2.72, 14.38], [-7.68, 1.36, 16.3], [-5.76, 0.0, 16.3], [-5.76, 4.07, 18.22], [-7.68, 2.72, 18.22], [-7.68, 1.36, 20.14], [-5.76, 0.0, 20.14], [-5.76, 4.07, 22.06], [-7.68, 2.72, 22.06], [-7.68, 1.36, 23.98], [-5.76, 0.0, 23.98], [-5.77, 4.11, 25.96], [-7.69, 2.73, 25.96], [-7.72, 1.37, 27.89], [-5.79, 0.04, 27.75], [-5.75, 3.9, 29.79], [-7.81, 2.75, 29.84], [-7.67, 2.22, 7.44], [-1.91, 10.01, 7.44], [-7.67, 6.79, 8.65], [-5.75, 5.45, 8.65], [-5.75, 9.51, 10.55], [-7.67, 8.15, 10.55], [-7.68, 6.79, 12.47], [-5.76, 5.44, 12.47], [-5.76, 9.5, 14.38], [-7.68, 8.15, 14.38], [-7.68, 6.79, 16.3], [-5.76, 5.43, 16.3], [-5.76, 9.5, 18.22], [-7.68, 8.15, 18.22], [-7.68, 6.79, 20.14], [-5.76, 5.43, 20.14], [-5.76, 9.5, 22.06], [-7.68, 8.15, 22.06], [-7.68, 6.79, 23.98], [-5.76, 5.43, 23.98], [-5.78, 9.47, 25.91], [-7.69, 8.1, 25.91], [-7.7, 6.73, 27.84], [-5.73, 5.44, 27.95], [-5.74, 9.42, 29.8], [-7.7, 8.11, 29.7], [-7.67, 7.65, 7.44], [-5.75, 4.58, 7.44], [-3.83, 1.35, 8.65], [-1.91, 0.02, 8.65], [-1.91, 4.08, 10.55], [-3.83, 2.72, 10.55], [-3.84, 1.36, 12.47], [-1.92, 0.0, 12.47], [-1.92, 4.07, 14.38], [-3.84, 2.72, 14.38], [-3.84, 1.36, 16.3], [-1.92, 0.0, 16.3], [-1.92, 4.07, 18.22], [-3.84, 2.72, 18.22], [-3.84, 1.36, 20.14], [-1.92, 0.0, 20.14], [-1.92, 4.07, 22.06], [-3.84, 2.72, 22.06], [-3.84, 1.36, 23.98], [-1.92, 0.0, 23.98], [-1.9, 4.08, 25.9], [-3.84, 2.75, 25.85], [-3.83, 1.25, 27.63], [1.93, 10.79, 27.72], [-1.96, 3.92, 29.55], [-3.86, 2.58, 29.46], [-3.83, 2.22, 7.44], [1.93, 10.01, 7.44], [-3.83, 6.79, 8.65], [-1.91, 5.45, 8.65], [-1.91, 9.51, 10.55], [-3.83, 8.15, 10.55], [-3.84, 6.79, 12.47], [-1.92, 5.44, 12.47], [-1.92, 9.5, 14.38], [-3.84, 8.15, 14.38], [-3.84, 6.79, 16.3], [-1.92, 5.43, 16.3], [-1.92, 9.5, 18.22], [-3.84, 8.15, 18.22], [-3.84, 6.79, 20.14], [-1.92, 5.43, 20.14], [-1.92, 9.5, 22.06], [-3.84, 8.15, 22.06], [-3.84, 6.79, 23.98], [-1.92, 5.43, 23.98], [-1.95, 9.49, 25.89], [-3.86, 8.12, 25.9], [-3.83, 6.8, 27.85], [-1.91, 5.48, 27.82], [-1.91, 9.66, 29.7], [-3.72, 8.18, 29.73], [-3.83, 7.65, 7.44], [-1.91, 4.58, 7.44], [0.01, 1.35, 8.65], [-9.59, 0.02, 8.65], [-9.59, 4.08, 10.55], [0.01, 2.72, 10.55], [0.0, 1.36, 12.47], [-9.6, 0.0, 12.47], [-9.6, 4.07, 14.38], [-0.0, 2.72, 14.38], [-0.0, 1.36, 16.3], [-9.6, 0.0, 16.3], [-9.6, 4.07, 18.22], [-0.0, 2.72, 18.22], [-0.0, 1.36, 20.14], [-9.6, 0.0, 20.14], [-9.6, 4.07, 22.06], [0.0, 2.72, 22.06], [0.0, 1.36, 23.98], [-9.6, 0.0, 23.98], [-9.61, 4.1, 25.89], [0.02, 2.72, 25.87], [0.0, 1.25, 27.7], [-5.74, 10.81, 27.86], [-9.77, 4.02, 29.64], [-0.1, 2.55, 29.61], [0.01, 2.22, 7.44], [-5.75, 10.01, 7.44], [0.01, 6.79, 8.65], [-9.59, 5.45, 8.65], [1.93, 9.51, 10.55], [0.01, 8.15, 10.55], [0.0, 6.79, 12.47], [-9.6, 5.44, 12.47], [1.92, 9.5, 14.38], [-0.0, 8.15, 14.38], [0.0, 6.79, 16.3], [1.92, 5.43, 16.3], [1.92, 9.5, 18.22], [-0.0, 8.15, 18.22], [0.0, 6.79, 20.14], [1.92, 5.43, 20.14], [1.92, 9.5, 22.06], [0.0, 8.15, 22.06], [0.0, 6.79, 23.98], [1.92, 5.43, 23.98], [1.92, 9.45, 25.84], [-0.02, 8.14, 25.93], [-0.01, 6.88, 27.93], [1.85, 5.45, 27.8], [2.04, 9.64, 29.74], [0.06, 8.4, 29.84], [0.01, 7.65, 7.44], [-9.59, 4.58, 7.44], [1.59, 8.2, 55.88], [-7.98, 3.24, 56.56], [-10.09, 3.36, 55.11], [0.86, 6.05, 54.85], [-6.71, 3.31, 54.34], [-6.61, 5.81, 53.53], [-9.0, 6.68, 52.92], [-2.43, 5.56, 52.26], [-9.98, 2.7, 51.6], [1.67, 5.26, 50.91], [-0.78, 5.97, 50.23], [-5.83, 4.92, 49.56], [-8.25, 5.64, 48.9], [-1.79, 4.54, 48.24], [-9.31, 1.71, 47.58], [-9.18, 4.23, 46.92], [-0.1, 5.02, 46.25], [-5.08, 3.95, 45.57], [-7.54, 4.67, 44.88], [-1.06, 3.61, 44.22], [1.64, 7.96, 43.55], [-8.54, 3.24, 42.89], [0.58, 4.02, 42.24], [0.7, 6.54, 41.57], [-6.85, 3.71, 40.9], [-6.72, 6.26, 40.22], [2.35, 6.98, 39.54], [-7.82, 2.3, 38.87], [-10.24, 3.03, 38.2], [1.34, 5.55, 37.54], [-1.06, 6.34, 36.89], [-6.06, 5.24, 36.23], [-8.59, 5.95, 35.43], [-1.27, 4.98, 34.75], [-8.9, 1.3, 35.32], [-9.5, 4.04, 33.86], [0.97, 5.25, 31.78], [-5.33, 4.17, 32.13], [-7.66, 2.75, 32.49], [-1.79, 4.57, 31.75], [-8.65, 0.96, 55.88], [-2.86, 6.86, 56.56], [-4.97, 6.98, 55.11], [-5.54, 9.67, 54.85], [-1.59, 6.93, 54.34], [-1.49, 9.43, 53.53], [-3.88, 10.3, 52.92], [2.69, 9.18, 52.26], [-4.86, 6.32, 51.6], [-4.73, 8.88, 50.91], [-7.18, 9.59, 50.23], [-0.71, 8.54, 49.56], [-3.13, 9.26, 48.9], [-8.19, 8.17, 48.24], [-4.19, 5.33, 47.58], [-4.06, 7.85, 46.92], [-6.5, 8.64, 46.25], [0.04, 7.57, 45.57], [-2.42, 8.29, 44.88], [-7.46, 7.23, 44.22], [-8.6, 0.72, 43.55], [-3.42, 6.86, 42.89], [-5.82, 7.64, 42.24], [-5.7, 10.16, 41.57], [-1.73, 7.33, 40.9], [-1.6, 9.88, 40.22], [-4.06, 10.6, 39.54], [-2.7, 5.92, 38.87], [-5.12, 6.65, 38.2], [-5.06, 9.17, 37.54], [-7.46, 9.96, 36.89], [-0.93, 8.86, 36.23], [-3.38, 9.81, 35.53], [-8.34, 8.52, 34.9], [-3.75, 5.13, 35.18], [-4.08, 7.66, 34.02], [-6.44, 8.25, 33.17], [-0.09, 7.68, 32.07], [-2.82, 7.0, 31.88], [-7.66, 6.69, 31.48], [-3.53, 4.58, 55.88], [2.27, 10.48, 56.56], [0.15, 10.6, 55.11], [-4.26, 2.43, 54.85], [3.53, 10.55, 54.34], [-0.21, 2.19, 53.53], [-2.6, 3.05, 52.92], [-7.55, 1.94, 52.26], [0.26, 9.95, 51.6], [-3.45, 1.64, 50.91], [-5.9, 2.35, 50.23], [-10.95, 1.3, 49.56], [-1.85, 2.02, 48.9], [-6.91, 0.92, 48.24], [0.93, 8.95, 47.58], [-2.78, 0.61, 46.92], [-5.22, 1.4, 46.25], [-10.2, 0.33, 45.57], [-1.14, 1.05, 44.88], [-2.34, 10.85, 44.22], [-3.48, 4.34, 43.55], [1.7, 10.48, 42.89], [-4.54, 0.4, 42.24], [-4.42, 2.92, 41.57], [-0.45, 0.09, 40.9], [-0.32, 2.64, 40.22], [-2.78, 3.36, 39.54], [2.42, 9.54, 38.87], [0.0, 10.27, 38.2], [-3.78, 1.93, 37.54], [-6.18, 2.72, 36.89], [0.35, 1.62, 36.23], [-2.23, 2.68, 35.56], [-6.5, 1.39, 34.6], [0.68, 9.35, 34.13], [-2.3, 0.93, 33.47], [-4.1, 1.61, 31.8], [-6.01, 10.53, 31.84], [-0.81, 0.67, 31.32], [-2.16, 10.64, 31.74]], "relaxed_positions_A": [[-7.67, 1.35, 8.65], [-5.75, 0.02, 8.65], [-5.75, 4.08, 10.55], [-7.67, 2.72, 10.55], [-7.68, 1.36, 12.47], [-5.76, 0.0, 12.47], [-5.76, 4.07, 14.38], [-7.68, 2.72, 14.38], [-7.68, 1.36, 16.3], [-5.76, 0.0, 16.3], [-5.76, 4.07, 18.22], [-7.68, 2.72, 18.22], [-7.68, 1.36, 20.14], [-5.76, 0.0, 20.14], [-5.76, 4.07, 22.06], [-7.68, 2.72, 22.06], [-7.68, 1.36, 23.98], [-5.76, 0.0, 23.98], [-5.76, 4.1, 25.97], [-7.69, 2.73, 25.94], [-7.72, 1.39, 27.91], [-5.79, 0.07, 27.76], [-5.74, 3.93, 29.8], [-7.79, 2.76, 29.87], [-7.67, 2.22, 7.44], [-1.91, 10.01, 7.44], [-7.67, 6.79, 8.65], [-5.75, 5.45, 8.65], [-5.75, 9.51, 10.55], [-7.67, 8.15, 10.55], [-7.68, 6.79, 12.47], [-5.76, 5.44, 12.47], [-5.76, 9.5, 14.38], [-7.68, 8.15, 14.38], [-7.68, 6.79, 16.3], [-5.76, 5.43, 16.3], [-5.76, 9.5, 18.22], [-7.68, 8.15, 18.22], [-7.68, 6.79, 20.14], [-5.76, 5.43, 20.14], [-5.76, 9.5, 22.06], [-7.68, 8.15, 22.06], [-7.68, 6.79, 23.98], [-5.76, 5.43, 23.98], [-5.76, 9.49, 25.91], [-7.67, 8.12, 25.9], [-7.69, 6.75, 27.82], [-5.75, 5.44, 27.95], [-5.73, 9.43, 29.78], [-7.69, 8.16, 29.68], [-7.67, 7.65, 7.44], [-5.75, 4.58, 7.44], [-3.83, 1.35, 8.65], [-1.91, 0.02, 8.65], [-1.91, 4.08, 10.55], [-3.83, 2.72, 10.55], [-3.84, 1.36, 12.47], [-1.92, 0.0, 12.47], [-1.92, 4.07, 14.38], [-3.84, 2.72, 14.38], [-3.84, 1.36, 16.3], [-1.92, 0.0, 16.3], [-1.92, 4.07, 18.22], [-3.84, 2.72, 18.22], [-3.84, 1.36, 20.14], [-1.92, 0.0, 20.14], [-1.92, 4.07, 22.06], [-3.84, 2.72, 22.06], [-3.84, 1.36, 23.98], [-1.92, 0.0, 23.98], [-1.89, 4.11, 25.92], [-3.83, 2.76, 25.85], [-3.81, 1.28, 27.64], [1.95, 10.8, 27.72], [-1.94, 3.93, 29.55], [-3.83, 2.6, 29.5], [-3.83, 2.22, 7.44], [1.93, 10.01, 7.44], [-3.83, 6.79, 8.65], [-1.91, 5.45, 8.65], [-1.91, 9.51, 10.55], [-3.83, 8.15, 10.55], [-3.84, 6.79, 12.47], [-1.92, 5.44, 12.47], [-1.92, 9.5, 14.38], [-3.84, 8.15, 14.38], [-3.84, 6.79, 16.3], [-1.92, 5.43, 16.3], [-1.92, 9.5, 18.22], [-3.84, 8.15, 18.22], [-3.84, 6.79, 20.14], [-1.92, 5.43, 20.14], [-1.92, 9.5, 22.06], [-3.84, 8.15, 22.06], [-3.84, 6.79, 23.98], [-1.92, 5.43, 23.98], [-1.95, 9.5, 25.9], [-3.85, 8.13, 25.9], [-3.84, 6.81, 27.85], [-1.89, 5.5, 27.84], [-1.9, 9.66, 29.7], [-3.72, 8.18, 29.76], [-3.83, 7.65, 7.44], [-1.91, 4.58, 7.44], [0.01, 1.35, 8.65], [-9.59, 0.02, 8.65], [-9.59, 4.08, 10.55], [0.01, 2.72, 10.55], [0.0, 1.36, 12.47], [-9.6, 0.0, 12.47], [-9.6, 4.07, 14.38], [0.0, 2.72, 14.38], [0.0, 1.36, 16.3], [-9.6, 0.0, 16.3], [-9.6, 4.07, 18.22], [0.0, 2.72, 18.22], [0.0, 1.36, 20.14], [-9.6, 0.0, 20.14], [-9.6, 4.07, 22.06], [0.0, 2.72, 22.06], [0.0, 1.36, 23.98], [-9.6, 0.0, 23.98], [-9.61, 4.1, 25.9], [0.01, 2.73, 25.87], [0.01, 1.29, 27.71], [-5.74, 10.83, 27.86], [-9.75, 4.04, 29.69], [-0.07, 2.56, 29.64], [0.01, 2.22, 7.44], [-5.75, 10.01, 7.44], [0.01, 6.79, 8.65], [-9.59, 5.45, 8.65], [1.93, 9.51, 10.55], [0.01, 8.15, 10.55], [0.0, 6.79, 12.47], [-9.6, 5.44, 12.47], [1.92, 9.5, 14.38], [0.0, 8.15, 14.38], [0.0, 6.79, 16.3], [1.92, 5.43, 16.3], [1.92, 9.5, 18.22], [0.0, 8.15, 18.22], [0.0, 6.79, 20.14], [1.92, 5.43, 20.14], [1.92, 9.5, 22.06], [0.0, 8.15, 22.06], [0.0, 6.79, 23.98], [1.92, 5.43, 23.98], [1.92, 9.44, 25.85], [-0.02, 8.14, 25.94], [0.02, 6.88, 27.95], [1.87, 5.44, 27.83], [2.05, 9.67, 29.77], [0.08, 8.41, 29.84], [0.01, 7.65, 7.44], [-9.59, 4.58, 7.44], [1.6, 8.14, 55.91], [-7.97, 3.18, 56.59], [-10.08, 3.3, 55.14], [0.87, 5.99, 54.88], [-6.7, 3.25, 54.37], [-6.6, 5.75, 53.56], [-9.0, 6.62, 52.95], [-2.42, 5.5, 52.29], [-9.98, 2.64, 51.63], [1.68, 5.2, 50.94], [-0.78, 5.91, 50.26], [-5.82, 4.86, 49.59], [-8.24, 5.58, 48.93], [-1.78, 4.48, 48.27], [-9.3, 1.65, 47.62], [-9.18, 4.17, 46.95], [-0.09, 4.96, 46.28], [-5.08, 3.89, 45.6], [-7.53, 4.61, 44.91], [-1.06, 3.55, 44.25], [1.64, 7.9, 43.58], [-8.54, 3.18, 42.92], [0.58, 3.96, 42.27], [0.71, 6.48, 41.6], [-6.85, 3.65, 40.93], [-6.71, 6.2, 40.25], [2.35, 6.92, 39.57], [-7.81, 2.24, 38.9], [-10.23, 2.97, 38.23], [1.35, 5.49, 37.57], [-1.05, 6.28, 36.92], [-6.05, 5.18, 36.26], [-8.58, 5.86, 35.44], [-1.32, 4.94, 34.8], [-8.92, 1.26, 35.22], [-9.51, 3.99, 33.83], [0.96, 5.26, 31.82], [-5.35, 4.18, 32.16], [-7.64, 2.71, 32.51], [-1.79, 4.57, 31.76], [-8.64, 0.9, 55.91], [-2.85, 6.8, 56.59], [-4.96, 6.92, 55.14], [-5.53, 9.61, 54.88], [-1.58, 6.87, 54.37], [-1.48, 9.37, 53.56], [-3.88, 10.24, 52.95], [2.7, 9.12, 52.29], [-4.86, 6.26, 51.63], [-4.72, 8.82, 50.94], [-7.18, 9.53, 50.26], [-0.7, 8.48, 49.59], [-3.12, 9.2, 48.93], [-8.18, 8.1, 48.27], [-4.18, 5.27, 47.62], [-4.06, 7.79, 46.95], [-6.49, 8.58, 46.28], [0.04, 7.51, 45.6], [-2.41, 8.23, 44.91], [-7.46, 7.17, 44.25], [-8.6, 0.65, 43.58], [-3.42, 6.8, 42.92], [-5.82, 7.58, 42.27], [-5.69, 10.1, 41.6], [-1.73, 7.27, 40.93], [-1.59, 9.82, 40.25], [-4.05, 10.54, 39.57], [-2.69, 5.86, 38.9], [-5.11, 6.59, 38.23], [-5.05, 9.11, 37.57], [-7.45, 9.9, 36.92], [-0.93, 8.8, 36.26], [-3.38, 9.77, 35.55], [-8.34, 8.46, 34.94], [-3.82, 5.07, 35.06], [-4.11, 7.66, 34.05], [-6.45, 8.29, 33.17], [-0.09, 7.7, 32.09], [-2.81, 7.01, 31.89], [-7.69, 6.74, 31.48], [-3.52, 4.52, 55.91], [2.27, 10.42, 56.59], [0.16, 10.54, 55.14], [-4.25, 2.37, 54.88], [3.54, 10.49, 54.37], [-0.2, 2.13, 53.56], [-2.6, 2.99, 52.95], [-7.54, 1.88, 52.29], [0.26, 9.88, 51.63], [-3.44, 1.58, 50.94], [-5.9, 2.29, 50.26], [-10.94, 1.24, 49.59], [-1.84, 1.96, 48.93], [-6.9, 0.86, 48.27], [0.94, 8.89, 47.62], [-2.78, 0.55, 46.95], [-5.21, 1.34, 46.28], [-10.2, 0.27, 45.6], [-1.13, 0.99, 44.91], [-2.34, 10.79, 44.25], [-3.48, 4.28, 43.58], [1.7, 10.42, 42.92], [-4.54, 0.34, 42.27], [-4.41, 2.86, 41.6], [-0.45, 0.03, 40.93], [-0.31, 2.58, 40.25], [-2.77, 3.3, 39.57], [2.43, 9.48, 38.9], [0.01, 10.21, 38.23], [-3.77, 1.87, 37.57], [-6.17, 2.65, 36.92], [0.35, 1.56, 36.26], [-2.25, 2.66, 35.59], [-6.49, 1.33, 34.65], [0.67, 9.35, 34.19], [-2.32, 0.91, 33.52], [-4.14, 1.65, 31.84], [-5.99, 10.58, 31.85], [-0.82, 0.69, 31.35], [-2.18, 10.67, 31.74]], "largest_force_eV_per_A": 0.012}, "notes_on_the_results": {"warnings": ["Alone, the slab of Si has states deep in its gap, as a face that isn't fully reconstructed does. Its bare levels, the dipole and the work may therefore be far from a real surface's, and so may the line-up where the crystals hardly bond.", "The joined cell has rearranged, moving an atom of In in AgInSe₂ by 2.4 Å, and another search could end elsewhere.", "The crystals have begun to react or mix, and the values include that. These atoms have lost at least half of their shortest bonds to their own crystal, and are bonded to the other: 1 Se of AgInSe₂ (from In to Si)."]}, "run_times": ["structure search with the learned potential PET-MAD and D3 (276 atoms): 702 s on 16 vCPUs (AMD EPYC).", "r²SCAN+rVV10 potentials and edges of a bulk crystal in our DFT code, 2 runs (2 to 8 atoms): 5 to 7 s each on 16 vCPUs (AMD EPYC, Intel Xeon).", "HSE06 band edges of a bulk crystal in our DFT code, 2 runs (2 to 8 atoms): 6 to 14 s each on 16 vCPUs (AMD EPYC, Intel Xeon).", "r²SCAN+rVV10 relaxation of a slab in our DFT code, 5 runs (120 to 276 atoms): 114 to 1,301 s each on 16 vCPUs (AMD EPYC, Intel Xeon).", "r²SCAN+rVV10 single point of a slab in our DFT code, 5 runs (120 to 276 atoms): 59 to 418 s each on 16 vCPUs (AMD EPYC)."]}